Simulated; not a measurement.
{"reaction": "MoOCl4 + Al(C2H5)3 → MoO(C2H5)Cl3 + Al(C2H5)2Cl", "what": "Exchange of ligands in the gas: Cl on Mo changes places with C2H5 on the Al of Al(C2H5)3.", "about": "One reaction of two uncharged molecules in the gas. The first is a precursor for atomic layer or chemical vapour deposition, a fragment of one or the product of its earlier exchanges, and the other a co-reactant, etchant, by-product or radical that it may meet. Such reactions run where doses overlap, and are only analogues of those on a surface. The reaction was listed by rule, so the same pair may react faster in another way, and its molecules may never have been made. Each is taken as a monomer, though some, such as BH3 and many of Al's, dimerise. Formulas show which atoms are joined, and no multiple bonds.", "method": {"program": "PySCF 2.15.1, in Gaussian basis sets with density fitting. Elements beyond Kr have scalar-relativistic core potentials, and lighter ones no relativity.", "search": "The learned potential OrbMol-v2 searched each molecule's shapes, conformers and spins. It sought the path from random guesses with the bonds half made, and by drawing the free molecules together, and followed each saddle down on both sides. Isomers of one complex are taken to interconvert freely.", "structures": "The lowest few forms of each molecule and the lowest path's saddles were relaxed in ωB97X-D3(BJ), in def2-TZVP with def2-SVP on C and H. So were that path's intermediates, and the reactants' complex and the deepest one where the potential binds them by over 34 kJ/mol, in one whole spin. That functional also gave the harmonic vibrations (by finite differences), the dipoles, the Mayer bond orders and the Hirshfeld charges, whose free atoms are spherical, spin-restricted Hartree–Fock ones.", "energies": "Single points on those structures in def2-TZVPD, with no counterpoise correction. ωB97M-V is the main method, and each molecule has the spin that is lowest in it. Open shells are unrestricted, and so is a singlet saddle, pair's complex or molecule with a partly filled d shell, where ωB97X-D3(BJ) finds that lower. Those states were tested for stability only in that functional, from which the others start. The d⁰ molecules of Cr, Ru and Os were tested too, unless a doubt says otherwise, but are taken as open shells only where all four functionals prefer that by 8 kJ/mol or more, since exact exchange favours it. Other singlet molecules are restricted and untested. r²SCAN has no exact exchange, and usually puts barriers too low. Spin–orbit coupling is left out, but for the levels of free O, OH and halogen atoms, which are from separate first-order PBE0 runs in our DFT code.", "CCSD(T)": "On restricted Hartree–Fock orbitals with a frozen core, in def2-TZVPP, plus MP2's change on going to def2-QZVPP. It isn't extrapolated to a complete basis. Transition metals' outer s and p shells, and the d shells of Ga to Br and In to I, are correlated in these valence bases with no counterpoise correction, which overbinds their saddles and complexes (by up to 26 kJ/mol, or 39%, in a few tests in MP2).", "thermal_terms": "Ideal gases at 1 bar, of rigid rotors with unscaled harmonic vibrations, each in one conformer. The entropy of modes under about 100 cm⁻¹ is damped by Grimme's formula. All the methods share these terms.", "rates": "Transition-state theory from the free reactants over each saddle, with Eckart's tunnelling. That is in series with their meeting, as hard spheres 5 Å across, and with the products' parting, by detailed balance with such a meeting (or for a single product, with its falling apart at kT/h). They're forward rates, in the limit of high pressure, with any complex in a steady state. An error of 10 kJ/mol changes one eightfold at 300 °C. The shared entropies' error can be tenfold too, and isn't in the spread."}, "known_errors": ["Against measurements on small molecules, ωB97M-V missed three of our five marks. Its reaction enthalpies are off by 7 kJ/mol on average (8%) in 27 cases with no transition metal, which passed, and by 20 (24%) in 14 with one, which missed. Its 16 rates of abstraction are off threefold on average, which passed. Its 12 other rates are off twentyfold, and their changes between like cases by 106%, which missed. The worst are its only two of transition metals: Ti(NMe2)4 with NH3 is ten million times too slow, for no known reason, and Fe(CO)4 with H2, which changes spin, 20,000 times too fast. Its 20 activation energies are off by 7 kJ/mol (42%), which missed. In that order CCSD(T), which lacks that Ti case, is off by 6%, 16%, elevenfold, eightfold and 21%. Four more cases have no calculated rate. Nearly all the rates are of silanes and germanes, and none is of Mo, W, Ru, Rh or Ir, nor of an exchange between centres, a silylation, an addition to an oxo or a transfer of O.", "In 47 random cases with a rate, most of them small, a separate search from other random starts gave one over ten times higher in 1 (2%), by 300,000 times, and over ten times lower in 2.", "DFT refines only the potential's lowest saddle for a stage, unless that fails. "], "molecules": {"MoOCl4": {"spin": "singlet", "reacting_bonds": ["Mo–Cl 2.27 Å, order 1.09"], "charges_e": ["Mo +0.82"], "dipole_D": 0.01, "symmetry_number": 4}, "Al(C2H5)3": {"spin": "singlet", "reacting_bonds": ["Al–C 1.96 Å, order 1.03"], "charges_e": ["Al +0.57"], "dipole_D": 0.0, "symmetry_number": 3}, "MoO(C2H5)Cl3": {"spin": "singlet", "reacting_bonds": ["Mo–C 2.16 Å, order 1.00"], "charges_e": ["Mo +0.80"], "dipole_D": 2.0, "symmetry_number": 1}, "Al(C2H5)2Cl": {"spin": "singlet", "reacting_bonds": ["Al–Cl 2.11 Å, order 1.14"], "charges_e": ["Al +0.56"], "dipole_D": 2.16, "symmetry_number": 2}}, "reaction_enthalpy_at_298_K_kJ_mol": {"ωB97M-V": -114.1, "PW6B95-D3(BJ)": -105.0, "PBE0-D3(BJ)": -103.3, "r²SCAN-D4": -95.3, "CCSD(T)": -113.0, "range": "18.8 kJ/mol, 18% of their mean size", "signs": "agree"}, "of_which_zero_point_kJ_mol": 5.5, "reaction_entropy_at_298_K_J_mol_K": 5.4, "ωB97M-V_reaction_free_energy_at_1_bar_kJ_mol": {"100 °C": -116.4, "200 °C": -117.4, "300 °C": -118.4, "400 °C": -119.5}, "paths": [{"whole_spin": "singlet", "tries": 280, "path": "The lowest found. A lower one may exist.", "stages": [{"imaginary_mode_cm-1": "90i", "enthalpy_over_the_free_reactants_at_298_K_kJ_mol": {"ωB97M-V": -40.0, "PW6B95-D3(BJ)": -45.1, "PBE0-D3(BJ)": -38.0, "r²SCAN-D4": -31.9, "range": "13.2 kJ/mol, 34% of their mean size", "signs": "agree"}, "of_which_zero_point_kJ_mol": 8.3, "entropy_at_298_K_J_mol_K": -201.1, "parting": ["Mo–Cl 2.90 Å, order 0.35", "Al–C 2.51 Å, order 0.14"], "forming": ["Mo–C 2.27 Å, order 0.84", "Al–Cl 2.16 Å, order 0.89"], "charge_on_the_first_reactants_atoms_e": -0.01, "structure_Å": "Mo 0.00 0.00 0.00; Cl -0.15 1.76 1.45; Cl 0.61 -1.54 1.47; Cl 0.55 -1.16 -1.87; Cl -0.88 2.04 -1.85; O -1.63 -0.14 -0.22; Al 1.18 2.50 -2.29; C 1.79 1.68 -3.95; H 2.89 1.79 -4.06; H 1.57 0.60 -3.98; C 1.08 2.39 -5.11; H 1.38 2.00 -6.09; H 1.29 3.48 -5.12; H -0.02 2.28 -5.04; C 1.73 4.29 -1.74; H 1.40 4.96 -2.56; H 2.84 4.35 -1.76; C 1.18 4.80 -0.40; H 1.55 4.20 0.45; H 1.47 5.85 -0.20; H 0.08 4.75 -0.37; C 1.97 1.04 -0.41; H 2.05 2.14 -0.48; H 2.17 0.96 0.67; C 3.12 0.32 -1.14; H 4.07 0.85 -0.95; H 3.23 -0.70 -0.76; H 2.98 0.26 -2.22"}], "lowest_complexes_found": [{"what": "the products' complex", "enthalpy_over_the_free_reactants_at_298_K_kJ_mol": {"ωB97M-V": -197.7, "PW6B95-D3(BJ)": -195.2, "PBE0-D3(BJ)": -185.6, "r²SCAN-D4": -171.6, "range": "26.1 kJ/mol, 14% of their mean size", "signs": "agree"}, "entropy_at_298_K_J_mol_K": -193.9, "parting": ["Mo–Cl 2.67 Å, order 0.51", "Al–C 3.49 Å, order 0.00"], "forming": ["Mo–C 2.10 Å, order 1.08", "Al–Cl 2.26 Å, order 0.69"], "other_bonds_between_the_two": ["Mo–H 2.26 Å, order 0.14", "Cl–Al 2.30 Å, order 0.58"], "charge_on_the_first_reactants_atoms_e": -0.04}, {"what": "an intermediate with both the old and the new bonds, off the path that was found", "enthalpy_over_the_free_reactants_at_298_K_kJ_mol": {"ωB97M-V": -44.5, "PW6B95-D3(BJ)": -58.8, "PBE0-D3(BJ)": -50.1, "r²SCAN-D4": -49.4, "range": "14.3 kJ/mol, 28% of their mean size", "signs": "agree"}, "entropy_at_298_K_J_mol_K": -192.3, "parting": ["Mo–Cl 2.48 Å, order 0.67", "Al–C 2.07 Å, order 0.62"], "forming": ["Mo–C 2.59 Å, order 0.45", "Al–Cl 2.30 Å, order 0.49"], "other_bonds_between_the_two": ["Mo–H 2.27 Å, order 0.13"], "charge_on_the_first_reactants_atoms_e": 0.19}]}], "rates": {"°C": [100, 200, 300, 400], "log10_rate_constant_cm3_per_molecule_and_s": {"ωB97M-V": [-11.4, -12.4, -13.0, -13.4], "PW6B95-D3(BJ)": [-10.7, -11.8, -12.5, -13.0], "PBE0-D3(BJ)": [-11.6, -12.6, -13.2, -13.5], "r²SCAN-D4": [-12.5, -13.2, -13.7, -14.0], "range": [1.8, 1.4, 1.2, 1.0]}, "ωB97M-V_log10_chance_per_collision": [-1.8, -2.8, -3.5, -3.9], "ωB97M-V_limited_at_300_°C_by": "a saddle", "ωB97M-V_tunnelling_factor_at_the_highest_saddle": [1.0, 1.0, 1.0, 1.0]}, "doubts": ["Some of these results are doubtful; see the notes after them."], "notes_on_the_results": {"doubts": ["Its highest saddle lies below the free reactants in electronic energy, where transition-state theory overstates the rate. No barrier was sought on the way into the complex before it."]}, "run_times": ["search over shapes, conformers and spins, with the learned potential OrbMol-v2, 4 runs (6 to 22 atoms): 31 to 98 s each on 4 vCPUs (AMD EPYC).", "ωB97X-D3(BJ) relaxations and vibrations, and single points in four functionals, in PySCF, 4 runs (6 to 22 atoms): 326 to 942 s each on 8 vCPUs (AMD EPYC).", "search for a reaction's path, with the learned potential OrbMol-v2, 2 runs (28 atoms): 1,726 to 1,777 s each on 16 vCPUs (AMD EPYC).", "ωB97X-D3(BJ) saddle search and vibrations, and single points in four functionals, in PySCF (28 atoms): 5,252 s on 16 vCPUs (AMD EPYC).", "ωB97X-D3(BJ) relaxation of a complex, its vibrations, and single points in four functionals, in PySCF, 2 runs (28 atoms): 5,087 to 6,482 s each on 16 vCPUs (AMD EPYC).", "CCSD(T) in a triple-zeta basis, and MP2 in that and a quadruple-zeta one, in PySCF (6 atoms): 504 s on 8 vCPUs (AMD EPYC).", "CCSD(T) in a triple-zeta basis, and MP2 in that and a quadruple-zeta one, in PySCF (22 atoms): 1,993 s on 32 vCPUs (AMD EPYC).", "CCSD(T) in a triple-zeta basis, and MP2 in that and a quadruple-zeta one, in PySCF, 2 runs (12 to 16 atoms): 795 to 2,080 s each on 16 vCPUs (AMD EPYC)."]}